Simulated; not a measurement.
{"formula": "Fr2MgZn3F12", "space_group": "R-3m", "property": "band gap", "method": {"name": "HSE06, without phonons or spin–orbit coupling", "program": "dft", "known_error": "In our tests HSE06 and r²SCAN disagreed on which magnets are half-metals, as on Co₂MnSi and Co₂FeSi, and we have no test of one spin's gap against measurement."}, "notes": ["HSE06 exaggerates a metal's splitting of the spins, and can make a half-metal of one that really has no such gap, or no moments.", "The calculation keeps the crystal's symmetry, so it could miss a gap that needs orbitals or charges to order, or atoms to pair.", "The remaining notes are on the crystal's structure and ground state.", "Nearly all the compounds of Fr from which the hull is built are copies of like elements' compounds, so a missing competing phase is likelier than usual.", "Without a U, r²SCAN can turn an insulating oxide or halide with moments into a metal.", "r²SCAN can give a metal moments that are too large, or that the real one lacks, and can choose the wrong order."], "structure": {"cell": {"a": 7.369, "c": 17.628}, "sites": [["Fr", "6c", 0, 0, 0.3742], ["Mg", "3a", 0, 0, 0], ["Zn", "9d", 0.5, 0, 0.5], ["F", "18h", 0.1277, 0.8723, 0.1881], ["F", "18h", 0.1299, 0.8701, 0.9387]], "relaxed_in": "r²SCAN", "starting_structure": "a guess, made by putting other elements into another crystal's structure, with its cell estimated from like compounds, by learned potentials and a fit to DFT's volumes"}, "values": {"band_gap_eV": 0.0, "gap_of_one_spin_eV": 7.81, "sizes_of_the_largest_moments_within_atomic_spheres_μB": {"Zn": 0.21, "F": 0.14}}, "ground_state": {"method": "r²SCAN", "program": "dft", "energy_above_hull_meV_per_atom": 0, "band_gap_eV": 0.0, "band_gap_with_spin_orbit_eV": 0.0, "magnetic_order": "ferromagnetic"}, "notes_on_the_results": {"notes": ["It is a half-metal in HSE06: the majority spin has a gap of 7.81 eV, with the Fermi level about 0.7 eV above the gap's lower edge.", "In r²SCAN it is a half-metal too.", "The remaining notes are on the crystal's structure and ground state.", "The ground state's Fermi level lies about 0.5 eV below a gap of about 5.8 eV, with 2 holes between them for every 18 atoms."]}, "run_times": {"this_property": ["HSE06 single point with band energies (18 atoms, 3×3×3 k-mesh, bands at 7 k-points, spin-polarised): 44 s on 32 vCPUs (Intel Xeon)."]}}